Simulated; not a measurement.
{"series": "Wet etching by OH⁻, with no further water molecules: Si–NHSiH₃, with NH₂ or F on the centre", "what_changes": "the number of F groups on the centre", "about": "These values are gathered from the members' own records, and the series may have further members that aren't given here. A pair of members is compared in the methods that have both. The methods disagree on it if two put it in opposite orders, each by more than any stated margin, and it's otherwise too close to tell if one is within that margin. Signs are counted likewise. A percentage is null where the mean size is within the margin. Agreement between methods doesn't show that they're right.", "quantities": [{"quantity": "the free-energy barrier at 25 °C, in kJ/mol, as the largest rise from the separate reactants, their complex or an intermediate", "methods_and_checks": ["Each cluster is a free molecule, whose name gives the bond that breaks after a dash, or as atoms 1 and 2 of its SMILES, and one step's rate isn't a film's etch rate. The functionals' values are def2-TZVPD single points by PySCF 2.15.1, in SMD water unless another continuum is named, on B3LYP-D4's structures, which a learned potential proposed, and with B3LYP-D4's vibrations. Any CCSD(T) is Psi4 1.11's DLPNO, with MP2's correction to the basis limit and ωB97M-V's solvation. The separate reactants are the cluster alone, and the etchant with its waters, each at 1 mol/L but for water, which is pure. Every method's barrier is along the path whose top is the lowest found by ωB97M-V, though it may start from a minimum beside that path, and every method's highest free energy is on that same path, which needn't be the lowest by the other methods. These calculations missed their check against measurements. ωB97M-V's barriers are 13 kJ/mol (17%) off on average for molecules in water, and order 49 of 53 clearly different pairs rightly, but its differences are about as far off as the measured ones are large. Against films' etch rates it's 27 kJ/mol (30%) off for Si, Ge and their compounds, and 44 (54%) too low for metals' oxides. It orders only 24 of 35 clear pairs of films rightly, and wrongly makes nitride faster than silica in dilute HF, and Ge slower than Si in H₂O₂.", "The continuum alone hydrates a small ion too weakly, so with few waters the separate reactants lie too high, by tens of kJ/mol where there are none, and the levels above them are too low. The barrier can still be much higher, with so little water to carry a proton or hydrate the group that leaves.", "Water's own path also runs in such a bath, so a barrier above water's doesn't mean that this etchant slows the step."], "members": [{"member": "Si(NH₂)₂F–NHSiH₃", "note": "Associative.", "ωB97M-V": 73.5, "PBE0-D3(BJ)": 65.5, "r²SCAN-D4": 65.1, "LC-ωPBE-D3(BJ)": 77.8, "CCSD(T)": 72.9, "ωB97M-V in C-PCM": 72.1}, {"member": "SiF₃–NHSiH₃", "note": "Associative.", "ωB97M-V": 117.7, "PBE0-D3(BJ)": 107.0, "r²SCAN-D4": 104.5, "LC-ωPBE-D3(BJ)": 115.8, "CCSD(T)": 119.2, "ωB97M-V in C-PCM": 121.8}], "agreement": {"margin": 4.0, "all methods": {"on_each_member's_sign": {"agree": 2, "disagree": 0}, "on_each_pair's_order": {"agree": 1, "disagree": 0}}, "PBE0-D3(BJ) against ωB97M-V": {"on_each_member's_sign": {"agree": 2, "disagree": 0}, "on_each_pair's_order": {"agree": 1, "disagree": 0}, "mean_difference": -9.35, "mean_absolute_difference_as_percent_of_the_mean_size": 9.8, "mean_absolute_difference_in_changes_between_members_as_percent_of_their_mean_size": 6.1}, "r²SCAN-D4 against ωB97M-V": {"on_each_member's_sign": {"agree": 2, "disagree": 0}, "on_each_pair's_order": {"agree": 1, "disagree": 0}, "mean_difference": -10.8, "mean_absolute_difference_as_percent_of_the_mean_size": 11.3, "mean_absolute_difference_in_changes_between_members_as_percent_of_their_mean_size": 10.9}, "LC-ωPBE-D3(BJ) against ωB97M-V": {"on_each_member's_sign": {"agree": 2, "disagree": 0}, "on_each_pair's_order": {"agree": 1, "disagree": 0}, "mean_difference": 1.2, "mean_absolute_difference_as_percent_of_the_mean_size": 3.2, "mean_absolute_difference_in_changes_between_members_as_percent_of_their_mean_size": 14.0}, "CCSD(T) against ωB97M-V": {"on_each_member's_sign": {"agree": 2, "disagree": 0}, "on_each_pair's_order": {"agree": 1, "disagree": 0}, "mean_difference": 0.45, "mean_absolute_difference_as_percent_of_the_mean_size": 1.1, "mean_absolute_difference_in_changes_between_members_as_percent_of_their_mean_size": 4.8}, "ωB97M-V in C-PCM against ωB97M-V": {"on_each_member's_sign": {"agree": 2, "disagree": 0}, "on_each_pair's_order": {"agree": 1, "disagree": 0}, "mean_difference": 1.35, "mean_absolute_difference_as_percent_of_the_mean_size": 2.9, "mean_absolute_difference_in_changes_between_members_as_percent_of_their_mean_size": 12.4}}}, {"quantity": "the path's highest free energy above the separate reactants at 25 °C, in kJ/mol", "methods_and_checks": ["Each cluster is a free molecule, whose name gives the bond that breaks after a dash, or as atoms 1 and 2 of its SMILES, and one step's rate isn't a film's etch rate. The functionals' values are def2-TZVPD single points by PySCF 2.15.1, in SMD water unless another continuum is named, on B3LYP-D4's structures, which a learned potential proposed, and with B3LYP-D4's vibrations. Any CCSD(T) is Psi4 1.11's DLPNO, with MP2's correction to the basis limit and ωB97M-V's solvation. The separate reactants are the cluster alone, and the etchant with its waters, each at 1 mol/L but for water, which is pure. Every method's barrier is along the path whose top is the lowest found by ωB97M-V, though it may start from a minimum beside that path, and every method's highest free energy is on that same path, which needn't be the lowest by the other methods. These calculations missed their check against measurements. ωB97M-V's barriers are 13 kJ/mol (17%) off on average for molecules in water, and order 49 of 53 clearly different pairs rightly, but its differences are about as far off as the measured ones are large. Against films' etch rates it's 27 kJ/mol (30%) off for Si, Ge and their compounds, and 44 (54%) too low for metals' oxides. It orders only 24 of 35 clear pairs of films rightly, and wrongly makes nitride faster than silica in dilute HF, and Ge slower than Si in H₂O₂.", "The continuum alone hydrates a small ion too weakly, so with few waters the separate reactants lie too high, by tens of kJ/mol where there are none, and the levels above them are too low. The barrier can still be much higher, with so little water to carry a proton or hydrate the group that leaves.", "Water's own path also runs in such a bath, so a barrier above water's doesn't mean that this etchant slows the step."], "members": [{"member": "Si(NH₂)₂F–NHSiH₃", "ωB97M-V": 31.6, "PBE0-D3(BJ)": 36.3, "r²SCAN-D4": 30.0, "LC-ωPBE-D3(BJ)": 39.3, "CCSD(T)": 35.0, "ωB97M-V in C-PCM": 19.7}, {"member": "SiF₃–NHSiH₃", "ωB97M-V": 7.8, "PBE0-D3(BJ)": 7.0, "r²SCAN-D4": 1.2, "LC-ωPBE-D3(BJ)": 12.7, "CCSD(T)": 10.9, "ωB97M-V in C-PCM": -10.6}], "agreement": {"margin": 4.0, "all methods": {"on_each_member's_sign": {"agree": 1, "disagree": 1}, "on_each_pair's_order": {"agree": 1, "disagree": 0}}, "PBE0-D3(BJ) against ωB97M-V": {"on_each_member's_sign": {"agree": 2, "disagree": 0}, "on_each_pair's_order": {"agree": 1, "disagree": 0}, "mean_difference": 1.95, "mean_absolute_difference_as_percent_of_the_mean_size": 14.0, "mean_absolute_difference_in_changes_between_members_as_percent_of_their_mean_size": 23.1}, "r²SCAN-D4 against ωB97M-V": {"on_each_member's_sign": {"agree": 1, "disagree": 0, "too_close_to_tell": 1}, "on_each_pair's_order": {"agree": 1, "disagree": 0}, "mean_difference": -4.1, "mean_absolute_difference_as_percent_of_the_mean_size": 20.8, "mean_absolute_difference_in_changes_between_members_as_percent_of_their_mean_size": 21.0}, "LC-ωPBE-D3(BJ) against ωB97M-V": {"on_each_member's_sign": {"agree": 2, "disagree": 0}, "on_each_pair's_order": {"agree": 1, "disagree": 0}, "mean_difference": 6.3, "mean_absolute_difference_as_percent_of_the_mean_size": 32.0, "mean_absolute_difference_in_changes_between_members_as_percent_of_their_mean_size": 11.8}, "CCSD(T) against ωB97M-V": {"on_each_member's_sign": {"agree": 2, "disagree": 0}, "on_each_pair's_order": {"agree": 1, "disagree": 0}, "mean_difference": 3.25, "mean_absolute_difference_as_percent_of_the_mean_size": 16.5, "mean_absolute_difference_in_changes_between_members_as_percent_of_their_mean_size": 1.3}, "ωB97M-V in C-PCM against ωB97M-V": {"on_each_member's_sign": {"agree": 1, "disagree": 1}, "on_each_pair's_order": {"agree": 1, "disagree": 0}, "mean_difference": -15.2, "mean_absolute_difference_as_percent_of_the_mean_size": 76.9, "mean_absolute_difference_in_changes_between_members_as_percent_of_their_mean_size": 27.3}}}]}